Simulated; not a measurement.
{"property": "segregation of a dopant, solute or vacancy to a planar fault", "host": "Cu", "host_structure": "fcc", "fault": "top of the slip by 1/2[1 -1 0] on (1 1 0)", "guest": "Y on a site of Cu", "series": ["Guests on sites of Cu at the top of the slip by 1/2[1 -1 0] on (1 1 0) in fcc Cu"], "definition": "A segregation energy is that of the cell with the guest at a site, less that with it at the reference, 10.8 Å from the fault's middle. A negative one means that the fault binds the guest. The crystal has slipped by 0.50 of the vector, where its energy is highest, so a negative one lowers the barrier to slip.", "method": "r²SCAN, with plane waves and PAW, in a fixed periodic cell of 136 sites, in which the faults lie 22 Å apart and the guest 8.8 Å from its images. The learned potential PET-MAD, which knows no charge, relaxed 15 starts, with the guest or its neighbours pushed off each site. r²SCAN relaxed every atom, from each ideal site, keeping each start's symmetry, with each atomic plane's centre held sideways. The plane waves faded out smoothly about a cutoff of 450 eV, with Gaussian smearing of 0.2 eV, and energies are taken to zero width. It was relaxed on 4×4×1 k-points, and its energy is on 7×7×2. The DFT code's search for lower electronic states ran on each final structure, on the coarser mesh, and included magnetic ones. PBEsol and RPBE repeated the main sites as single points on r²SCAN's structures, at 360 and 360 eV. The structures were scaled by 0.997 for PBEsol and 1.027 for RPBE, which brings the pure host to that functional's own volume. There is no spin–orbit coupling, and no vibration or temperature. Neighbours are listed out to 3.08 Å, or to 1.22 times the nearest one's distance if that is more.", "known_errors": "These segregation energies haven't been checked against measurements. Wider or longer cells, or denser k-meshes, moved the energies of ten substitutional solutes in nonmagnetic elemental metals by 0.005 eV (5%) on average, and at most by 0.02. Larger cells weren't tried in compounds. A search with three times the starts and no symmetry changed one of 13 cases drawn at random, none of them an interstitial, by over 0.01 eV. That was Ni in TiN, by 0.06, which can leave its site in several directions. A metal's expansion is an estimate, corrected by the finer mesh's stress and a guessed stiffness, and can differ by 0.05 Å from its relaxed structure's.", "doubts": ["Some of these results are doubtful; see the notes after them."], "segregation_energy_on_the_site_nearest_the_fault's_middle_eV": {"r2SCAN": -0.686, "PBEsol": -0.649, "RPBE": -0.598}, "agreement": "The methods agree on the sign. They span 0.088, or 14% of their mean size.", "sites": [{"height_ang": -0.75, "segregation_energy_eV": {"r2SCAN": -0.686, "PBEsol": -0.649, "RPBE": -0.598}, "r2SCAN": {"without_the_guest": {"neighbours_ang": "2 Cu at 2.328, 1 Cu at 2.465, 4 Cu at 2.476, 2 Cu at 2.528, 2 Cu at 2.932", "bader_charge_e": -0.02}, "neighbours_ang": "1 Cu at 2.552, 1 Cu at 2.557, 4 Cu at 2.733, 2 Cu at 2.738, 1 Cu at 2.794, 2 Cu at 2.904", "move_off_the_site_ang": 0.23, "bader_charge_e": 1.6, "segregation_on_the_coarser_mesh_eV": -0.725}}, {"height_ang": -1.9, "segregation_energy_eV": {"r2SCAN": -0.4, "PBEsol": -0.387, "RPBE": -0.363}, "r2SCAN": {"without_the_guest": {"neighbours_ang": "4 Cu at 2.476, 2 Cu at 2.528, 4 Cu at 2.551, 1 Cu at 2.557, 2 Cu at 2.932", "bader_charge_e": 0.01}, "neighbours_ang": "2 Cu at 2.675, 4 Cu at 2.692, 2 Cu at 2.735, 2 Cu at 2.743, 1 Cu at 2.817, 2 Cu at 2.865", "move_off_the_site_ang": 0.18, "bader_charge_e": 1.56, "segregation_on_the_coarser_mesh_eV": -0.419}}, {"height_ang": -3.21, "segregation_energy_eV": {"r2SCAN": -0.062}, "r2SCAN": {"without_the_guest": {"neighbours_ang": "1 Cu at 2.465, 1 Cu at 2.514, 4 Cu at 2.520, 2 Cu at 2.528, 4 Cu at 2.551", "bader_charge_e": 0.0}, "neighbours_ang": "1 Cu at 2.652, 2 Cu at 2.660, 4 Cu at 2.688, 4 Cu at 2.696, 1 Cu at 2.707", "move_off_the_site_ang": 0.05, "bader_charge_e": 1.52, "segregation_on_the_coarser_mesh_eV": -0.063}}, {"height_ang": -9.52, "segregation_energy_eV": {"r2SCAN": -0.032}, "r2SCAN": {"without_the_guest": {"neighbours_ang": "12 Cu at 2.529", "bader_charge_e": 0.0}, "neighbours_ang": "2 Cu at 2.660, 8 Cu at 2.680, 2 Cu at 2.697", "move_off_the_site_ang": 0.0, "bader_charge_e": 1.51, "segregation_on_the_coarser_mesh_eV": -0.061}}, {"height_ang": 10.78, "role": "the reference", "stands_at_eV": 0.0, "r2SCAN": {"without_the_guest": {"neighbours_ang": "12 Cu at 2.529", "bader_charge_e": 0.0}, "neighbours_ang": "2 Cu at 2.659, 8 Cu at 2.679, 2 Cu at 2.696", "move_off_the_site_ang": 0.0, "bader_charge_e": 1.51}}], "relaxation_volume_at_the_reference_from_the_cell's_pressure_r2SCAN_ang3": 16.4, "clean_fault_r2SCAN": {"energy_mJ_per_m2": 772, "expansion_along_the_normal_ang": 0.07, "volume_for_each_site_ang3": 11.47}, "perfect_crystal_r2SCAN": {"space_group": "Fm-3m (225)", "unstrained_cell_to_which_the_indices_refer": {"a_ang": 3.576, "b_ang": 3.576, "c_ang": 3.576, "alpha": 90.0, "beta": 90.0, "gamma": 90.0}, "bulk_modulus_at_fixed_shape_and_sites_GPa": 162}, "structures_r2SCAN": {"about": "The atoms are those nearest the guest, in Å from it, with z along the fault's normal.", "cell_ang": [[5.057, -7.151, 0.0], [5.057, 7.151, 0.0], [0.0, -1.788, 21.56]], "at_a_height_of_-0.75_ang": ["Y 0.000 0.000 0.000", "Cu 0.000 1.955 1.641", "Cu 0.000 -1.963 1.639", "Cu 1.357 1.813 -1.528", "Cu -1.357 1.813 -1.528", "Cu -1.354 -1.818 -1.530", "Cu 1.354 -1.818 -1.530", "Cu 2.719 -0.004 -0.321", "Cu -2.719 -0.004 -0.321", "Cu 0.000 -0.005 -2.794", "Cu 1.250 -0.005 2.621", "Cu -1.250 -0.005 2.621", "Cu 2.412 1.734 1.251", "Cu -2.412 1.734 1.251", "Cu -2.413 -1.741 1.252", "Cu 2.413 -1.741 1.252", "Cu 0.000 3.389 -0.225", "Cu 0.000 -3.396 -0.232", "Cu 2.543 -0.003 -2.747", "Cu -2.543 -0.003 -2.747", "Cu 0.000 1.802 3.947", "Cu 0.000 -1.808 3.945", "Cu 2.529 3.572 -0.207", "Cu -2.529 3.572 -0.207", "Cu 3.794 -0.002 2.363", "Cu -3.794 -0.002 2.363", "Cu 0.000 3.543 -2.733", "Cu 0.000 -3.551 -2.738", "Cu 1.262 1.776 -4.015", "Cu -1.262 1.776 -4.015"], "at_the_reference": ["Y 0.000 0.000 0.000", "Cu 2.659 0.000 0.000", "Cu -2.659 0.000 0.000", "Cu 1.336 -1.884 1.357", "Cu 1.336 1.884 -1.357", "Cu -1.336 -1.884 1.357", "Cu -1.336 1.884 -1.357", "Cu 1.335 -1.883 -1.362", "Cu 1.335 1.883 1.362", "Cu -1.335 -1.883 -1.362", "Cu -1.335 1.883 1.362", "Cu 0.000 0.001 -2.696", "Cu 0.000 -0.001 2.696", "Cu 0.000 3.526 0.003", "Cu 0.000 -3.526 -0.003", "Cu 2.513 0.001 -2.531", "Cu 2.513 -0.001 2.531", "Cu -2.513 0.001 -2.531", "Cu -2.513 -0.001 2.531", "Cu -2.528 -3.576 0.000", "Cu -2.528 3.576 0.000", "Cu 3.813 -1.812 1.280", "Cu 3.813 1.812 -1.280", "Cu -3.813 -1.812 1.280", "Cu -3.813 1.812 -1.280", "Cu 0.000 -3.589 2.576", "Cu 0.000 3.589 -2.576", "Cu 0.000 3.590 2.580", "Cu 0.000 -3.590 -2.580", "Cu 1.260 -1.787 3.861"]}, "notes_on_the_results": {"doubts": ["The two farthest sites differ by 0.032 eV, or 5% of the largest energy near the fault, so the reference is that uncertain."]}, "run_times": ["r²SCAN relaxation of the perfect crystal, in the DFT code (1 atoms): 12 s on 8 vCPUs (AMD EPYC).", "r²SCAN single points of the perfect crystal, in the DFT code (17 atoms): 338 s on 8 vCPUs (AMD EPYC).", "r²SCAN relaxations and single points along a slip, in the DFT code (17 atoms): 1,095 s on 16 vCPUs (AMD EPYC).", "a search of a guest's sites and forms on the learned potential PET-MAD (136 atoms): 49 s on 16 vCPUs (Intel Xeon).", "r²SCAN runs of the wide cell without a guest, in the DFT code, 2 runs (136 atoms): 105 to 1,100 s each on 16 vCPUs (AMD EPYC 9R45, Intel Xeon).", "r²SCAN relaxation and single point of a guest at one site, in the DFT code, 5 runs (136 atoms): 1,178 to 2,594 s each on 16 vCPUs (AMD EPYC 9755, AMD EPYC 9R45, Intel Xeon 6975P-C).", "PBEsol search for the perfect crystal's volume, in the DFT code (1 atoms): 4 s on 8 vCPUs (AMD EPYC).", "PBEsol single points on r²SCAN's structures, in the DFT code, 3 runs (136 atoms): 422 to 1,254 s each on 16 vCPUs (AMD EPYC, Intel Xeon, Intel Xeon 6975P-C).", "RPBE search for the perfect crystal's volume, in the DFT code (1 atoms): 6 s on 8 vCPUs (AMD EPYC).", "RPBE single points on r²SCAN's structures, in the DFT code, 3 runs (136 atoms): 692 to 1,071 s each on 16 vCPUs (AMD EPYC 9755, Intel Xeon)."]}